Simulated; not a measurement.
{"material": "Cmc2₁ Si₂N₂O(110) on R-3c LaAlO₃(0001)", "family": "junctions of semiconductors and insulators", "design": {"substrate": "LaAlO3", "film": "Si2N2O", "fit": 1}, "method": "One abrupt interface between two stoichiometric slabs in vacuum, at 0 K, with the film strained to the substrate. Indices are on the axes of each space group's standard setting. Each crystal was relaxed beforehand in r²SCAN+rVV10 in VASP. The learned potential PET-MAD ranked its faces and endings, and with D3 chose the arrangement, and but for magnetic metals and some other magnets set the film's thinning and inner displacements and each slab's far face, which DFT holds as they are. r²SCAN+rVV10 in our DFT code (PAW, 480 eV, dipole correction) relaxed up to 6 Å on each side of the interface, and the same atoms of each slab alone, for up to three pairs of endings. The values are those of the pair with the highest work of separation less the cost of its two cuts, which is the potential's less what the bare slabs gain in DFT. Band edges are those of the unstrained bulk crystals in HSE06, plus any spin–orbit shift from r²SCAN in VASP, lined up by the atoms' potentials in each slab's middle, and followed to the interface along any field there.", "check_against_measurements": {"summary": "The valence offsets were compared with published measurements on 103 pairs, whatever face was measured, and the conduction offsets on 40, many of them derived from measured gaps. They were 0.91 and 0.93 eV off (root mean square). Half of the valence offsets were within 0.38 eV, but 19 missed by over 1 eV, and the worst by 3.9 eV. Sorted afterwards, those with a face that is said to be made neutral by a partly filled plane, or with a warning of a field, did no better than predicting no change, and those with a gap of over 6 eV were about 1.2 eV off. The work and the dipole are unchecked. About a fifth of the library was added after this comparison: most of its magnets, ordered alloys and semimetals, every crystal of over 24 atoms, and those with Pr, Nd or a noble gas.", "properties": {"valence offset": {"bar": "missed, with a mean error in a change of 0.92 eV, against a bar of 0.35 and 1.76 for predicting no change", "least_change_taken_as_resolved": "0.95 eV"}, "conduction offset": {"bar": "missed, with a mean error in a change of 0.70 eV, against a bar of 0.35 and 1.42 for predicting no change", "least_change_taken_as_resolved": "0.95 eV"}}}, "warnings": ["Nothing tests how far the two crystals would react in time, or whether this interface could be grown. Other faces, endings or oxygen contents can give very different values."], "caution": "Some of these results are doubtful; see the notes after them.", "substrate": {"formula": "LaAlO3", "space_group": "R-3c", "lattice_lengths_A": [5.35, 5.35, 13.066], "face": "(0001)", "cells_in_the_ending": 2, "outer_planes_before_relaxing": "LaO₃, Al₂ at 1.1 Å, La₂O₆ at 2.2 Å", "on_the_relaxed_bare_face": "each element's outermost atom lies at a depth of 0.0 Å for O, 0.2 Å for La and 1.4 Å for Al", "hse06_gap_eV": 5.24, "r2scan_rvv10_gap_without_spin_orbit_coupling_eV": 4.34, "spin_orbit_coupling_included": true, "bare_ionisation_energy_eV": 7.07, "bare_electron_affinity_eV": 1.82}, "film": {"formula": "Si2N2O", "space_group": "Cmc2_1", "lattice_lengths_A": [8.874, 5.489, 4.849], "face": "(110)", "cells_in_the_ending": 1, "outer_planes_before_relaxing": "SiN, O at 0.6 Å, N at 1.2 Å, Si₂ at 1.6 Å", "on_the_relaxed_bare_face": "each element's outermost atom lies at a depth of 0.0 Å for N, 0.4 Å for Si and 0.5 Å for O", "note": "The lattice lengths are the unstrained crystal's, and the bare levels the strained film's.", "hse06_gap_eV": 6.65, "r2scan_rvv10_gap_without_spin_orbit_coupling_eV": 5.54, "spin_orbit_coupling_included": false, "bare_ionisation_energy_eV": 7.81, "bare_electron_affinity_eV": 1.16}, "fit": "2 cells of Si₂N₂O(110) on 2 of LaAlO₃(0001), with [1-10] along [2-1-10], in 49.6 Å² and 170 atoms; the film is strained by +2.5% and −4.5% in the plane and −0.1% along its normal", "values": {"valence_offset_eV": 2.05, "conduction_offset_eV": 3.46, "work_of_separation_J_per_m2": 2.12, "shortest_distance_across_A": 1.68, "interface_dipole_eV": 2.8, "alignment": "staggered (type II), with the lower conduction edge in LaAlO₃ and the higher valence edge in Si₂N₂O"}, "standard_errors": {}, "definitions": {"valence_offset_eV": "The film's valence edge less the substrate's.", "conduction_offset_eV": "The film's conduction edge less the substrate's.", "work_of_separation_J_per_m2": "The energy to part the interface into two relaxed slabs, with the film still strained.", "shortest_distance_across_A": "The shortest distance between an atom of the substrate and one of the film.", "interface_dipole_eV": "How far joining raises the film's levels against the substrate's, from where a common vacuum level puts them."}, "search": ["the learned potential PET-MAD, with D3's dispersion, relaxed 32 placings, and has a work of separation of 2.26 J/m² for this one", "LaAlO₃(0001) is made neutral by a partly filled outer plane, and ends, before relaxing and in 2 cells of its face, in LaO₃, Al₂ at 1.1 Å, La₂O₆ at 2.2 Å", "Si₂N₂O ends, before relaxing and in one cell of its face, in SiN, O at 0.6 Å, N at 1.2 Å, Si₂ at 1.6 Å"], "other_endings": [], "bonding": "shortest distance across 1.68 Å (Si–O, the film's atom first); contacts within 1.17 times their covalent radii and 0.7 Å of both atoms' shortest: Si–O 4.0 per nm² at 1.68–1.69 Å, N–La 2.0 per nm² at 2.26 Å", "structure": {"cell_A": [[-2.675, 4.633, 0.0], [-8.024, -4.633, 0.0], [0.0, 0.0, 51.84]], "symbols": "La O O O Al Al La O O O La O O O Al Al La O O O La O O O Al Al La O O O La O O O Al Al La O O O La O O O Al Al La O O O La O O O Al Al La O O O La O O O Al Al La O O O La O O O Al Al La O O O La O O O Al Al O O La O N Si O N Si Si N O Si N N Si O N Si Si N O Si N N Si O N Si Si N O Si N N Si O N Si Si N O Si N N Si O N Si Si N O Si N N Si O N Si Si N O Si N N Si O N Si Si N O Si N N Si O N Si Si N O Si N", "substrate_atoms": 90, "positions_from_the_learned_potential_A": [[-5.33, -2.93, 6.99], [-9.3, -0.27, 7.29], [-6.59, -0.94, 7.15], [-5.95, 2.6, 6.73], [-5.38, 3.04, 8.26], [-8.06, -1.29, 8.17], [-10.66, -0.0, 9.14], [-4.15, -2.18, 9.19], [-6.78, -2.53, 9.12], [-7.77, -0.01, 9.4], [-5.39, -0.01, 9.23], [-9.33, -2.22, 9.15], [-4.11, 2.17, 9.12], [-2.52, -0.04, 9.06], [-5.38, -3.07, 10.31], [-2.65, 1.53, 10.12], [-2.63, -1.51, 11.4], [-9.31, 0.68, 11.39], [-6.61, 1.01, 11.42], [-5.56, -1.49, 11.31], [-8.07, -1.58, 11.36], [-3.94, 0.64, 11.3], [-1.3, 0.87, 11.34], [-2.8, 3.09, 11.3], [-8.02, -4.63, 12.42], [-5.36, 0.02, 12.43], [-5.35, -3.09, 13.52], [-1.41, -0.64, 13.52], [-4.09, -0.9, 13.52], [-5.2, 1.54, 13.52], [-2.67, 1.54, 13.52], [-6.76, -0.64, 13.52], [-9.44, -0.9, 13.52], [-7.87, -3.09, 13.52], [-2.67, -1.54, 14.61], [-8.02, -1.54, 14.61], [-2.67, 4.63, 15.7], [-6.61, 2.19, 15.7], [-3.94, 2.45, 15.7], [-2.83, -0.0, 15.7], [-5.35, -0.0, 15.7], [-1.26, 2.19, 15.7], [-6.61, -2.19, 15.7], [-8.17, -0.0, 15.7], [-5.35, -3.09, 16.79], [-2.67, 1.54, 16.79], [-2.67, -1.54, 17.88], [-6.76, -3.73, 17.88], [-1.41, 0.64, 17.88], [-2.52, 3.09, 17.88], [-8.02, -1.54, 17.88], [-4.09, 0.9, 17.88], [-6.76, 0.64, 17.88], [-5.2, -1.54, 17.88], [-0.0, -0.0, 18.97], [-5.35, -0.0, 18.97], [-5.35, -3.09, 20.05], [-3.94, 3.73, 20.05], [-9.29, -0.64, 20.05], [-8.17, -3.09, 20.05], [-2.67, 1.54, 20.05], [-6.61, -0.9, 20.05], [-3.94, -0.64, 20.05], [-5.5, 1.54, 20.05], [-5.35, 3.08, 21.15], [-8.04, -1.54, 21.14], [-7.99, -4.6, 22.19], [-4.13, -2.18, 22.26], [-6.77, -2.37, 22.3], [-7.94, 0.01, 22.24], [-5.38, -0.02, 22.15], [-1.43, 2.42, 22.15], [-4.12, 2.09, 22.22], [-2.5, -0.06, 22.27], [-5.39, -3.08, 23.44], [-2.64, 1.51, 23.26], [-5.33, 3.03, 24.42], [-9.35, 0.62, 24.42], [-6.61, 0.83, 24.34], [-5.49, -1.55, 24.63], [-8.02, -1.48, 24.39], [-3.88, 0.57, 24.47], [-1.13, 1.03, 24.34], [-2.83, 3.04, 24.24], [-2.71, 4.46, 25.32], [-5.41, 0.05, 25.34], [-1.54, -0.6, 26.22], [-5.15, 1.17, 26.65], [-2.6, 1.43, 26.54], [-9.54, -1.06, 26.44], [-4.91, -0.05, 45.11], [-6.0, -1.13, 44.68], [-5.75, -2.71, 44.55], [-7.34, -0.52, 43.87], [-8.69, -1.55, 43.67], [-7.52, 1.12, 43.42], [-5.98, 1.78, 43.13], [-4.34, -0.34, 42.47], [-7.33, -3.84, 42.01], [-8.38, 1.29, 41.95], [-3.78, -2.05, 40.45], [-7.69, 1.43, 40.38], [-7.17, -0.02, 39.88], [-6.17, -2.54, 39.29], [-7.48, -3.57, 38.95], [-6.34, -0.91, 38.79], [-4.8, -0.29, 38.46], [-5.8, 2.22, 37.86], [-8.81, -1.27, 37.35], [-7.18, -0.8, 37.29], [-5.27, 0.53, 35.79], [-6.5, -0.64, 35.73], [-5.98, -2.09, 35.21], [-7.65, 0.02, 34.62], [-8.96, -1.0, 34.29], [-7.82, 1.65, 34.12], [-6.28, 2.28, 33.79], [-4.6, 0.16, 33.2], [-7.61, -3.33, 32.68], [-5.98, -2.88, 32.62], [-4.05, -1.6, 31.14], [-5.31, -2.74, 31.04], [-7.54, 0.43, 30.48], [-6.46, -2.05, 29.96], [-7.74, -3.09, 29.58], [-6.68, -0.45, 29.35], [-5.14, 0.26, 29.27], [-3.62, -1.87, 28.49], [-8.96, -0.75, 27.97], [-7.35, -0.4, 27.81], [-8.92, -2.36, 45.11], [-1.99, 1.18, 44.68], [-1.74, -0.39, 44.55], [-3.33, 1.79, 43.87], [-4.67, 0.77, 43.67], [-3.5, 3.44, 43.42], [-10.0, -0.53, 43.13], [-8.35, -2.66, 42.47], [-3.32, -1.52, 42.01], [-4.36, 3.6, 41.95], [-7.79, -4.37, 40.45], [-3.68, 3.75, 40.38], [-3.16, 2.29, 39.88], [-2.16, -0.23, 39.29], [-3.47, -1.25, 38.95], [-2.33, 1.41, 38.79], [-8.81, -2.6, 38.46], [-9.81, -0.09, 37.86], [-4.8, 1.04, 37.35], [-3.17, 1.52, 37.29], [-9.29, -1.79, 35.79], [-2.49, 1.68, 35.73], [-1.96, 0.22, 35.21], [-3.64, 2.34, 34.62], [-4.95, 1.31, 34.29], [-3.81, 3.97, 34.12], [-10.29, -0.04, 33.79], [-8.62, -2.16, 33.2], [-3.61, -1.03, 32.68], [-2.0, -0.51, 32.65], [-8.11, -3.8, 31.11], [-1.25, -0.41, 31.12], [-3.15, 2.79, 30.94], [-2.42, 0.22, 29.98], [-3.81, -0.73, 29.67], [-2.58, 1.94, 29.67], [-9.09, -2.21, 28.97], [-10.03, 0.38, 28.51], [-5.13, 1.64, 28.25], [-3.61, 2.24, 28.41]], "relaxed_positions_A": [[-5.33, -2.93, 6.99], [-9.3, -0.27, 7.29], [-6.59, -0.94, 7.15], [-5.95, 2.6, 6.73], [-5.38, 3.04, 8.26], [-8.06, -1.29, 8.17], [-10.66, -0.0, 9.14], [-4.15, -2.18, 9.19], [-6.78, -2.53, 9.12], [-7.77, -0.01, 9.4], [-5.39, -0.01, 9.23], [-9.33, -2.22, 9.15], [-4.11, 2.17, 9.12], [-2.52, -0.04, 9.06], [-5.38, -3.07, 10.31], [-2.65, 1.53, 10.12], [-2.63, -1.51, 11.4], [-9.31, 0.68, 11.39], [-6.61, 1.01, 11.42], [-5.56, -1.49, 11.31], [-8.07, -1.58, 11.36], [-3.94, 0.64, 11.3], [-1.3, 0.87, 11.34], [-2.8, 3.09, 11.3], [-8.02, -4.63, 12.42], [-5.36, 0.02, 12.43], [-5.35, -3.09, 13.52], [-1.41, -0.64, 13.52], [-4.09, -0.9, 13.52], [-5.2, 1.54, 13.52], [-2.67, 1.54, 13.52], [-6.76, -0.64, 13.52], [-9.44, -0.9, 13.52], [-7.87, -3.09, 13.52], [-2.67, -1.54, 14.61], [-8.02, -1.54, 14.61], [-2.67, 4.63, 15.7], [-6.61, 2.19, 15.7], [-3.94, 2.45, 15.7], [-2.83, 0.0, 15.7], [-5.35, 0.0, 15.7], [-1.26, 2.19, 15.7], [-6.61, -2.19, 15.7], [-8.17, 0.0, 15.7], [-5.35, -3.09, 16.79], [-2.67, 1.54, 16.79], [-2.67, -1.54, 17.88], [-6.76, -3.73, 17.88], [-1.41, 0.64, 17.88], [-2.52, 3.09, 17.88], [-8.02, -1.54, 17.88], [-4.09, 0.9, 17.88], [-6.76, 0.64, 17.88], [-5.2, -1.54, 17.88], [0.0, 0.0, 18.97], [-5.35, 0.0, 18.97], [-5.35, -3.09, 20.05], [-3.94, 3.73, 20.05], [-9.29, -0.64, 20.05], [-8.17, -3.09, 20.05], [-2.67, 1.54, 20.05], [-6.61, -0.9, 20.05], [-3.94, -0.64, 20.05], [-5.5, 1.54, 20.05], [-5.35, 3.07, 21.17], [-8.04, -1.54, 21.15], [-7.99, -4.61, 22.21], [-4.13, -2.18, 22.26], [-6.77, -2.37, 22.31], [-7.94, 0.02, 22.24], [-5.38, -0.02, 22.19], [-1.44, 2.42, 22.15], [-4.12, 2.08, 22.22], [-2.49, -0.06, 22.28], [-5.39, -3.08, 23.44], [-2.64, 1.51, 23.28], [-5.33, 3.02, 24.45], [-9.34, 0.62, 24.42], [-6.61, 0.83, 24.34], [-5.49, -1.54, 24.62], [-8.01, -1.48, 24.43], [-3.88, 0.56, 24.49], [-1.12, 1.04, 24.36], [-2.84, 3.06, 24.23], [-2.71, 4.45, 25.33], [-5.41, 0.06, 25.37], [-1.54, -0.62, 26.22], [-5.14, 1.19, 26.66], [-2.59, 1.42, 26.6], [-9.53, -1.06, 26.43], [-4.93, -0.02, 45.13], [-6.02, -1.11, 44.69], [-5.77, -2.69, 44.57], [-7.36, -0.5, 43.89], [-8.71, -1.53, 43.68], [-7.54, 1.14, 43.44], [-6.01, 1.81, 43.14], [-4.36, -0.32, 42.49], [-7.35, -3.82, 42.03], [-8.4, 1.31, 41.96], [-3.8, -2.03, 40.46], [-7.71, 1.45, 40.4], [-7.19, -0.0, 39.89], [-6.19, -2.52, 39.3], [-7.51, -3.55, 38.97], [-6.36, -0.89, 38.8], [-4.82, -0.26, 38.47], [-5.82, 2.25, 37.88], [-8.83, -1.25, 37.37], [-7.21, -0.78, 37.31], [-5.3, 0.55, 35.81], [-6.52, -0.62, 35.74], [-6.0, -2.07, 35.23], [-7.67, 0.04, 34.64], [-8.99, -0.98, 34.31], [-7.85, 1.68, 34.14], [-6.3, 2.3, 33.81], [-4.63, 0.18, 33.21], [-7.63, -3.31, 32.7], [-6.0, -2.85, 32.63], [-4.07, -1.58, 31.15], [-5.33, -2.72, 31.06], [-7.57, 0.44, 30.49], [-6.47, -2.04, 29.96], [-7.75, -3.07, 29.59], [-6.69, -0.42, 29.38], [-5.15, 0.29, 29.29], [-3.63, -1.84, 28.49], [-8.97, -0.72, 27.98], [-7.37, -0.36, 27.83], [-8.94, -2.34, 45.13], [-2.01, 1.21, 44.69], [-1.76, -0.37, 44.57], [-3.35, 1.82, 43.89], [-4.7, 0.79, 43.68], [-3.53, 3.46, 43.44], [-10.02, -0.51, 43.14], [-8.37, -2.63, 42.49], [-3.34, -1.5, 42.03], [-4.39, 3.63, 41.96], [-7.81, -4.34, 40.46], [-3.7, 3.77, 40.4], [-3.18, 2.31, 39.89], [-2.18, -0.21, 39.3], [-3.49, -1.23, 38.97], [-2.35, 1.43, 38.8], [-8.84, -2.58, 38.47], [-9.83, -0.07, 37.88], [-4.82, 1.07, 37.37], [-3.19, 1.54, 37.31], [-9.31, -1.76, 35.81], [-2.51, 1.7, 35.74], [-1.99, 0.25, 35.23], [-3.66, 2.36, 34.64], [-4.97, 1.34, 34.31], [-3.83, 3.99, 34.14], [-10.32, -0.01, 33.81], [-8.64, -2.14, 33.21], [-3.63, -1.01, 32.71], [-2.02, -0.48, 32.66], [-8.13, -3.78, 31.12], [-1.26, -0.38, 31.14], [-3.16, 2.82, 30.95], [-2.42, 0.24, 29.98], [-3.82, -0.71, 29.7], [-2.6, 1.97, 29.69], [-9.11, -2.19, 28.97], [-10.06, 0.41, 28.48], [-5.15, 1.66, 28.27], [-3.62, 2.27, 28.42]], "largest_force_eV_per_A": 0.037}, "notes_on_the_results": {"warnings": ["LaAlO₃'s bare levels, and so the dipole, are those of its partly filled plane, and may be far from a real surface's. So may the line-up, where the crystals hardly bond."]}, "run_times": ["structure search with the learned potential PET-MAD and D3 (170 atoms): 1,035 s on 16 vCPUs (AMD EPYC).", "r²SCAN+rVV10 potentials and edges of a bulk crystal in our DFT code, 2 runs (10 atoms): 9 to 12 s each on 16 vCPUs (AMD EPYC, Intel Xeon).", "HSE06 band edges of a bulk crystal in our DFT code, 2 runs (10 atoms): 6 to 7 s each on 16 vCPUs (AMD EPYC).", "r²SCAN+rVV10 relaxation of a slab in our DFT code, 3 runs (80 to 170 atoms): 60 to 325 s each on 16 vCPUs (AMD EPYC, Intel Xeon).", "r²SCAN+rVV10 single point of a slab in our DFT code, 3 runs (80 to 170 atoms): 16 to 74 s each on 16 vCPUs (AMD EPYC)."]}